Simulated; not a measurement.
{"series": "Wet etching by OH⁻, with 3 further water molecules: InCl₂(H₂O) bound to an element of group V", "what_changes": "the group that leaves", "about": "These values are gathered from the members' own records, and the series may have further members that aren't given here. A pair of members is compared in the methods that have both. The methods disagree on it if two put it in opposite orders, each by more than any stated margin, and it's otherwise too close to tell if one is within that margin. Signs are counted likewise. A percentage is null where the mean size is within the margin. Agreement between methods doesn't show that they're right.", "quantities": [{"quantity": "the free-energy barrier at 25 °C, in kJ/mol, as the largest rise from the separate reactants, their complex or an intermediate", "methods_and_checks": ["Each cluster is a free molecule, whose name gives the bond that breaks after a dash, or as atoms 1 and 2 of its SMILES, and one step's rate isn't a film's etch rate. The functionals' values are def2-TZVPD single points by PySCF 2.15.1, in SMD water unless another continuum is named, on B3LYP-D4's structures, which a learned potential proposed, and with B3LYP-D4's vibrations. Any CCSD(T) is Psi4 1.11's DLPNO, with MP2's correction to the basis limit and ωB97M-V's solvation. The separate reactants are the cluster alone, and the etchant with its waters, each at 1 mol/L but for water, which is pure. Every method's barrier is along the path whose top is the lowest found by ωB97M-V, though it may start from a minimum beside that path, and every method's highest free energy is on that same path, which needn't be the lowest by the other methods. These calculations missed their check against measurements. ωB97M-V's barriers are 13 kJ/mol (17%) off on average for molecules in water, and order 49 of 53 clearly different pairs rightly, but its differences are about as far off as the measured ones are large. Against films' etch rates it's 27 kJ/mol (30%) off for Si, Ge and their compounds, and 44 (54%) too low for metals' oxides. It orders only 24 of 35 clear pairs of films rightly, and wrongly makes nitride faster than silica in dilute HF, and Ge slower than Si in H₂O₂.", "A metal starts with at most four neighbours here, fewer than it has in many solids, and so may react far more easily than its film. Its levels include its uptake of water, which is taken to be fast, so they aren't like for like with a nonmetal's. It can take up only the case's own few waters, which it shares with any second metal, so it may still have too few.", "Water's own path also runs in such a bath, so a barrier above water's doesn't mean that this etchant slows the step."], "members": [{"member": "InCl₂(H₂O)–NH₂", "note": "Hydrolysis. The cluster's form has NH₃(In) and OH(In) in place of the named form's NH₂(In) and OH₂(In), since none was found that is clearly lower by ωB97M-V.", "ωB97M-V": 41.3, "PBE0-D3(BJ)": 39.1, "r²SCAN-D4": 42.3, "LC-ωPBE-D3(BJ)": 42.3, "ωB97M-V in C-PCM": 43.8}, {"member": "InCl₂(H₂O)–PH₂", "note": "Hydrolysis.", "ωB97M-V": 101.6, "PBE0-D3(BJ)": 95.3, "r²SCAN-D4": 82.7, "LC-ωPBE-D3(BJ)": 90.9, "ωB97M-V in C-PCM": 97.3}, {"member": "InCl₂(H₂O)–AsH₂", "note": "Hydrolysis.", "ωB97M-V": 114.9, "PBE0-D3(BJ)": 110.9, "r²SCAN-D4": 99.7, "LC-ωPBE-D3(BJ)": 103.1, "ωB97M-V in C-PCM": 116.9}, {"member": "InCl₂(H₂O)–SbH₂", "note": "Hydrolysis.", "ωB97M-V": 121.6, "PBE0-D3(BJ)": 127.8, "r²SCAN-D4": 111.8, "LC-ωPBE-D3(BJ)": 120.6, "ωB97M-V in C-PCM": 109.0}], "agreement": {"margin": 4.0, "all methods": {"on_each_member's_sign": {"agree": 4, "disagree": 0}, "on_each_pair's_order": {"agree": 5, "disagree": 1}}, "PBE0-D3(BJ) against ωB97M-V": {"on_each_member's_sign": {"agree": 4, "disagree": 0}, "on_each_pair's_order": {"agree": 6, "disagree": 0}, "mean_difference": -1.57, "mean_absolute_difference_as_percent_of_the_mean_size": 4.9, "mean_absolute_difference_in_changes_between_members_as_percent_of_their_mean_size": 15.5}, "r²SCAN-D4 against ωB97M-V": {"on_each_member's_sign": {"agree": 4, "disagree": 0}, "on_each_pair's_order": {"agree": 6, "disagree": 0}, "mean_difference": -10.7, "mean_absolute_difference_as_percent_of_the_mean_size": 11.8, "mean_absolute_difference_in_changes_between_members_as_percent_of_their_mean_size": 25.6}, "LC-ωPBE-D3(BJ) against ωB97M-V": {"on_each_member's_sign": {"agree": 4, "disagree": 0}, "on_each_pair's_order": {"agree": 6, "disagree": 0}, "mean_difference": -5.62, "mean_absolute_difference_as_percent_of_the_mean_size": 6.5, "mean_absolute_difference_in_changes_between_members_as_percent_of_their_mean_size": 18.9}, "ωB97M-V in C-PCM against ωB97M-V": {"on_each_member's_sign": {"agree": 4, "disagree": 0}, "on_each_pair's_order": {"agree": 5, "disagree": 1}, "mean_difference": -3.1, "mean_absolute_difference_as_percent_of_the_mean_size": 5.6, "mean_absolute_difference_in_changes_between_members_as_percent_of_their_mean_size": 20.3}}}, {"quantity": "the path's highest free energy above the separate reactants at 25 °C, in kJ/mol", "methods_and_checks": ["Each cluster is a free molecule, whose name gives the bond that breaks after a dash, or as atoms 1 and 2 of its SMILES, and one step's rate isn't a film's etch rate. The functionals' values are def2-TZVPD single points by PySCF 2.15.1, in SMD water unless another continuum is named, on B3LYP-D4's structures, which a learned potential proposed, and with B3LYP-D4's vibrations. Any CCSD(T) is Psi4 1.11's DLPNO, with MP2's correction to the basis limit and ωB97M-V's solvation. The separate reactants are the cluster alone, and the etchant with its waters, each at 1 mol/L but for water, which is pure. Every method's barrier is along the path whose top is the lowest found by ωB97M-V, though it may start from a minimum beside that path, and every method's highest free energy is on that same path, which needn't be the lowest by the other methods. These calculations missed their check against measurements. ωB97M-V's barriers are 13 kJ/mol (17%) off on average for molecules in water, and order 49 of 53 clearly different pairs rightly, but its differences are about as far off as the measured ones are large. Against films' etch rates it's 27 kJ/mol (30%) off for Si, Ge and their compounds, and 44 (54%) too low for metals' oxides. It orders only 24 of 35 clear pairs of films rightly, and wrongly makes nitride faster than silica in dilute HF, and Ge slower than Si in H₂O₂.", "A metal starts with at most four neighbours here, fewer than it has in many solids, and so may react far more easily than its film. Its levels include its uptake of water, which is taken to be fast, so they aren't like for like with a nonmetal's. It can take up only the case's own few waters, which it shares with any second metal, so it may still have too few.", "Water's own path also runs in such a bath, so a barrier above water's doesn't mean that this etchant slows the step."], "members": [{"member": "InCl₂(H₂O)–NH₂", "ωB97M-V": -2.1, "PBE0-D3(BJ)": 4.3, "r²SCAN-D4": -2.1, "LC-ωPBE-D3(BJ)": 7.4, "ωB97M-V in C-PCM": -17.4}, {"member": "InCl₂(H₂O)–PH₂", "ωB97M-V": 61.3, "PBE0-D3(BJ)": 54.9, "r²SCAN-D4": 41.9, "LC-ωPBE-D3(BJ)": 52.0, "ωB97M-V in C-PCM": 39.4}, {"member": "InCl₂(H₂O)–AsH₂", "ωB97M-V": 73.6, "PBE0-D3(BJ)": 69.9, "r²SCAN-D4": 58.3, "LC-ωPBE-D3(BJ)": 62.4, "ωB97M-V in C-PCM": 57.6}, {"member": "InCl₂(H₂O)–SbH₂", "ωB97M-V": 84.9, "PBE0-D3(BJ)": 91.1, "r²SCAN-D4": 74.7, "LC-ωPBE-D3(BJ)": 84.8, "ωB97M-V in C-PCM": 53.7}], "agreement": {"margin": 4.0, "all methods": {"on_each_member's_sign": {"agree": 3, "disagree": 1}, "on_each_pair's_order": {"agree": 5, "disagree": 0, "too_close_to_tell": 1}}, "PBE0-D3(BJ) against ωB97M-V": {"on_each_member's_sign": {"agree": 3, "disagree": 0, "too_close_to_tell": 1}, "on_each_pair's_order": {"agree": 6, "disagree": 0}, "mean_difference": 0.625, "mean_absolute_difference_as_percent_of_the_mean_size": 10.2, "mean_absolute_difference_in_changes_between_members_as_percent_of_their_mean_size": 17.7}, "r²SCAN-D4 against ωB97M-V": {"on_each_member's_sign": {"agree": 3, "disagree": 0, "too_close_to_tell": 1}, "on_each_pair's_order": {"agree": 6, "disagree": 0}, "mean_difference": -11.2, "mean_absolute_difference_as_percent_of_the_mean_size": 20.2, "mean_absolute_difference_in_changes_between_members_as_percent_of_their_mean_size": 23.2}, "LC-ωPBE-D3(BJ) against ωB97M-V": {"on_each_member's_sign": {"agree": 3, "disagree": 0, "too_close_to_tell": 1}, "on_each_pair's_order": {"agree": 6, "disagree": 0}, "mean_difference": -2.78, "mean_absolute_difference_as_percent_of_the_mean_size": 13.6, "mean_absolute_difference_in_changes_between_members_as_percent_of_their_mean_size": 26.1}, "ωB97M-V in C-PCM against ωB97M-V": {"on_each_member's_sign": {"agree": 3, "disagree": 0, "too_close_to_tell": 1}, "on_each_pair's_order": {"agree": 5, "disagree": 0, "too_close_to_tell": 1}, "mean_difference": -21.1, "mean_absolute_difference_as_percent_of_the_mean_size": 38.0, "mean_absolute_difference_in_changes_between_members_as_percent_of_their_mean_size": 19.6}}}]}